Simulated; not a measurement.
{"formula": "Rh2InP", "space_group": "Pmmn", "property": "Bader charges", "method": {"name": "r²SCAN, with Bader's analysis of the density", "program": "our DFT code", "known_error": "In our tests on over 100 crystals, our DFT code's and VASP's mean charges of an element differed by 0.01 e in the median, and by about 0.3 e at most, in perchlorates, where our DFT code's match a calculation with all the electrons."}, "notes": ["A Bader charge is not an oxidation state: in a salt it's usually smaller, and in an alloy it also counts how the atoms share the space.", "Our own script averages the atoms' charges, and gives any maximum of the density on a bond between two like atoms of a non-metal or metalloid to those atoms.", "Electrons between the atoms, as in an electride, count as an atom's unless the density has a maximum there."], "structure": {"origin_choice": 2, "cell": {"a": 3.547, "b": 5.626, "c": 6.552}, "sites": [["Rh", "4e", 0.25, 0.0051, 0.182], ["In", "2a", 0.25, 0.25, 0.5608], ["P", "2b", 0.25, 0.75, 0.8999]], "relaxed_in": "r²SCAN", "starting_structure": "a guess, made by putting other elements into another crystal's structure, and relaxing or resizing it with learned potentials"}, "values": {"mean_charges_e": {"Rh": -0.33, "In": 0.58, "P": 0.09}, "mean_basin_volumes_Å3": {"Rh": 16.8, "In": 18.9, "P": 12.9}}, "ground_state": {"method": "r²SCAN", "program": "our DFT code", "energy_above_hull_meV_per_atom": 0, "magnetic_order": "none"}, "run_times": {"this_property": ["Our DFT code, r²SCAN single point with Bader charges (8 atoms, 660 k-points): 32 s on 4 vCPUs (AMD EPYC)."]}}